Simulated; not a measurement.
{"formula": "Zr3Mn2Ga", "space_group": "P4/mmm", "property": "altermagnetism and spin splitting", "method": {"name": "r²SCAN", "program": "dft", "known_error": "Its classing of a given order agreed with a second analysis for all 137 antiferromagnets in our tests, so it is as sure as the calculated order and structure."}, "notes": ["These values belong to the calculated collinear order, which may well not be the real one, and another order would have others.", "The remaining notes are on the crystal's structure and ground state.", "r²SCAN can give a metal moments that are too large, or that the real one lacks, and can choose the wrong order.", "r²SCAN's large moments on Mn made several metals' volumes over 5% too large in our tests."], "caution": "The crystal's structure or ground state is in some doubt; see the notes after the results.", "structure": {"cell": {"a": 3.081, "c": 11.92}, "sites": [["Zr", "1a", 0, 0, 0], ["Zr", "2g", 0, 0, 0.3355], ["Mn", "2h", 0.5, 0.5, 0.1673], ["Ga", "1d", 0.5, 0.5, 0.5]], "relaxed_in": "r²SCAN", "starting_structure": "a guess, made by putting other elements into a known structure and scaling its cell"}, "values": {"is_altermagnet": false, "largest_spin_moment_within_a_sphere_μB": 3.67}, "ground_state": {"method": "r²SCAN", "program": "dft", "energy_above_hull_meV_per_atom": 142, "magnetic_order": "antiferromagnetic"}, "notes_on_the_results": {"notes": ["In the calculated order, spins are parallel out to 3.08 Å, and opposed in all of the Mn–Mn pairs at 3.99 Å and in none at 4.36 Å. The real crystal's pattern can be another.", "It isn't an altermagnet, since an inversion takes one spin's atoms to the other's, which makes the two spins' bands the same at every k-point. None of the orders that were searched is one.", "The remaining notes are on the crystal's structure and ground state.", "The crystal's relaxation moved far from the starting structure."]}}